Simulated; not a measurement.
{"property": "segregation of a dopant, solute or vacancy to a planar fault", "host": "RuAl", "host_structure": "B2", "fault": "top of the slip by [0 0 1] on (1 1 0)", "guest": "Mo on a site of Ru", "series": ["Guests on sites of Ru at the top of the slip by [0 0 1] on (1 1 0) in B2 RuAl"], "definition": "A segregation energy is that of the cell with the guest at a site, less that with it at the reference, 9.5 Å from the fault's middle. A negative one means that the fault binds the guest. The crystal has slipped by 0.50 of the vector, where its energy is highest, so a negative one lowers the barrier to slip.", "method": "r²SCAN, with plane waves and PAW, in a fixed periodic cell of 120 sites, in which the faults lie 21 Å apart and the guest 8.4 Å from its images. The learned potential PET-MAD, which knows no charge, relaxed 15 starts, with the guest or its neighbours pushed off each site. r²SCAN relaxed every atom, from each ideal site, keeping each start's symmetry, with each atomic plane's centre held sideways. The plane waves faded out smoothly about a cutoff of 450 eV, with Gaussian smearing of 0.2 eV, and energies are taken to zero width. It was relaxed on 3×3×1 k-points, and its energy is on 9×8×3. The DFT code's search for lower electronic states ran on each final structure, on the coarser mesh, and included magnetic ones. PBEsol and RPBE repeated the main sites as single points on r²SCAN's structures, at 360 and 360 eV. The structures were scaled by 0.998 for PBEsol and 1.013 for RPBE, which brings the pure host to that functional's own volume. There is no spin–orbit coupling, and no vibration or temperature. Neighbours are listed out to 3.15 Å, or to 1.22 times the nearest one's distance if that is more.", "known_errors": "These segregation energies haven't been checked against measurements. Wider or longer cells, or denser k-meshes, moved the energies of ten substitutional solutes in nonmagnetic elemental metals by 0.005 eV (5%) on average, and at most by 0.02. Larger cells weren't tried in compounds. A search with three times the starts and no symmetry changed one of 13 cases drawn at random, none of them an interstitial, by over 0.01 eV. That was Ni in TiN, by 0.06, which can leave its site in several directions. A metal's expansion is an estimate, corrected by the finer mesh's stress and a guessed stiffness, and can differ by 0.05 Å from its relaxed structure's.", "doubts": ["Some of these results are doubtful; see the notes after them."], "segregation_energy_on_the_site_nearest_the_fault's_middle_eV": {"r2SCAN": -0.214, "PBEsol": -0.421, "RPBE": -0.332}, "agreement": "The methods agree on the sign. They span 0.207, or 64% of their mean size.", "sites": [{"height_ang": -0.91, "segregation_energy_eV": {"r2SCAN": -0.214, "PBEsol": -0.421, "RPBE": -0.332}, "r2SCAN": {"without_the_guest": {"neighbours_ang": "1 Al at 2.441, 4 Al at 2.602, 2 Al at 2.675, 2 Ru at 2.983, 2 Ru at 3.102", "bader_charge_e": -1.7, "moment_muB": 0.39}, "neighbours_ang": "1 Al at 2.474, 4 Al at 2.686, 2 Al at 2.777, 2 Ru at 2.813", "move_off_the_site_ang": 0.07, "bader_charge_e": -0.45, "moment_muB": -0.08, "segregation_on_the_coarser_mesh_eV": -0.176}}, {"height_ang": -3.19, "segregation_energy_eV": {"r2SCAN": 0.215, "PBEsol": 0.132, "RPBE": 0.121}, "r2SCAN": {"without_the_guest": {"neighbours_ang": "2 Al at 2.470, 6 Al at 2.583, 2 Ru at 2.954, 2 Ru at 2.983, 2 Ru at 3.102", "bader_charge_e": -2.39, "moment_muB": 0.03}, "neighbours_ang": "2 Ru at 2.511, 2 Al at 2.612, 2 Al at 2.718, 4 Al at 2.736, 2 Ru at 2.946", "move_off_the_site_ang": 0.31, "bader_charge_e": -0.25, "moment_muB": -0.01, "segregation_on_the_coarser_mesh_eV": 0.193}}, {"height_ang": -5.26, "segregation_energy_eV": {"r2SCAN": -0.023}, "r2SCAN": {"without_the_guest": {"neighbours_ang": "6 Al at 2.585, 2 Al at 2.595, 2 Ru at 2.954, 2 Ru at 2.983, 2 Ru at 3.007", "bader_charge_e": -2.11, "moment_muB": -0.01}, "neighbours_ang": "1 Ru at 2.531, 1 Al at 2.640, 2 Al at 2.682, 2 Ru at 2.690, 1 Al at 2.752, 1 Al at 2.769, 2 Al at 2.800, 1 Al at 2.860, 2 Ru at 3.070, 1 Ru at 3.150", "move_off_the_site_ang": 0.26, "bader_charge_e": -0.02, "moment_muB": -0.03, "segregation_on_the_coarser_mesh_eV": -0.025}}, {"height_ang": -7.4, "segregation_energy_eV": {"r2SCAN": 0.013}, "r2SCAN": {"without_the_guest": {"neighbours_ang": "4 Al at 2.580, 4 Al at 2.584, 2 Ru at 2.969, 2 Ru at 2.983, 2 Ru at 3.007", "bader_charge_e": -2.14, "moment_muB": -0.01}, "neighbours_ang": "2 Ru at 2.609, 1 Al at 2.650, 1 Al at 2.661, 2 Al at 2.733, 2 Al at 2.744, 1 Al at 2.809, 1 Al at 2.815, 1 Ru at 2.848, 1 Ru at 2.899, 2 Ru at 3.104", "move_off_the_site_ang": 0.21, "bader_charge_e": -0.07, "moment_muB": 0.01, "segregation_on_the_coarser_mesh_eV": -0.003}}, {"height_ang": -9.49, "role": "the reference", "stands_at_eV": 0.0, "r2SCAN": {"without_the_guest": {"neighbours_ang": "6 Al at 2.583, 2 Al at 2.592, 2 Ru at 2.969, 2 Ru at 2.983, 2 Ru at 2.992", "bader_charge_e": -2.1, "moment_muB": 0.01}, "neighbours_ang": "2 Ru at 2.604, 2 Al at 2.661, 4 Al at 2.735, 2 Al at 2.811, 1 Ru at 2.873, 1 Ru at 2.897, 2 Ru at 3.098", "move_off_the_site_ang": 0.22, "bader_charge_e": -0.07, "moment_muB": 0.01}}], "clean_fault_r2SCAN": {"energy_mJ_per_m2": 1130, "expansion_along_the_normal_ang": 0.31, "volume_for_each_site_ang3": 13.47}, "perfect_crystal_r2SCAN": {"space_group": "Pm-3m (221)", "unstrained_cell_to_which_the_indices_refer": {"a_ang": 2.983, "b_ang": 2.983, "c_ang": 2.983, "alpha": 90.0, "beta": 90.0, "gamma": 90.0}, "bulk_modulus_at_fixed_shape_and_sites_GPa": 220}, "structures_r2SCAN": {"about": "The atoms are those nearest the guest, in Å from it, with z along the fault's normal.", "cell_ang": [[0.0, 8.438, 0.0], [-8.95, 0.0, 0.0], [-1.492, 0.0, 21.407]], "at_a_height_of_-0.91_ang": ["Mo 0.000 0.000 0.000", "Al -0.003 0.000 2.474", "Al 1.506 -2.191 -0.385", "Al 1.506 2.191 -0.385", "Al -1.506 -2.190 -0.385", "Al -1.506 2.190 -0.385", "Al 1.481 0.000 -2.349", "Al -1.485 0.000 -2.347", "Ru 2.810 0.000 -0.087", "Ru -2.814 0.000 -0.082", "Ru 0.000 -2.114 -2.348", "Ru 0.000 2.114 -2.348", "Ru 1.502 -2.092 2.062", "Ru 1.502 2.092 2.062", "Ru -1.504 -2.092 2.063", "Ru -1.504 2.092 2.063", "Al 2.992 0.000 2.363", "Al -2.991 0.000 2.366", "Ru 0.000 4.219 -0.079", "Ru 2.987 -2.102 -2.347", "Ru 2.987 2.102 -2.347", "Ru -2.987 -2.103 -2.347", "Ru -2.987 2.103 -2.347", "Ru -0.001 0.000 -4.435", "Ru 1.510 0.000 4.371", "Ru -1.512 0.000 4.374", "Al 0.000 -2.111 4.279", "Al 0.000 2.111 4.279"], "at_the_reference": ["Mo 0.000 0.000 0.000", "Ru 0.007 -1.946 1.730", "Ru 0.007 1.946 1.730", "Al -1.654 0.000 2.082", "Al 1.667 0.000 2.076", "Al -1.573 -2.218 -0.280", "Al -1.573 2.218 -0.280", "Al 1.586 -2.213 -0.280", "Al 1.586 2.213 -0.280", "Al -1.499 0.000 -2.376", "Al 1.512 0.000 -2.370", "Ru -2.866 0.000 -0.211", "Ru 2.889 0.000 -0.212", "Ru 0.007 -2.076 -2.299", "Ru 0.007 2.076 -2.299", "Ru 0.008 0.000 4.015", "Ru -2.979 -2.123 1.870", "Ru -2.979 2.123 1.870", "Ru 2.993 -2.123 1.870", "Ru 2.993 2.123 1.870", "Ru 0.008 4.219 -0.209", "Ru -2.987 -2.105 -2.367", "Ru -2.987 2.105 -2.367", "Ru 3.000 -2.105 -2.368", "Ru 3.000 2.105 -2.368", "Ru 0.007 0.000 -4.437", "Al -1.485 -2.106 3.971", "Al -1.485 2.106 3.971", "Al 1.500 -2.105 3.971", "Al 1.500 2.105 3.971"]}, "notes_on_the_results": {"doubts": ["r²SCAN gave the host's atoms moments of up to 0.39 μB, though it isn't a magnet, and magnetised the fault even without a guest. It tends to overstate metals' magnetism.", "This is the straight path's top. Without a guest, a path that relaxes sideways is 9% lower in r²SCAN."]}, "run_times": ["r²SCAN relaxation of the perfect crystal, in the DFT code (2 atoms): 15 s on 8 vCPUs (AMD EPYC).", "r²SCAN single points of the perfect crystal, in the DFT code (20 atoms): 61 s on 8 vCPUs (AMD EPYC).", "r²SCAN relaxations and single points along a slip, in the DFT code (20 atoms): 681 s on 16 vCPUs (AMD EPYC).", "a search of a guest's sites and forms on the learned potential PET-MAD (120 atoms): 78 s on 16 vCPUs (AMD EPYC).", "r²SCAN runs of the wide cell without a guest, in the DFT code, 2 runs (120 atoms): 245 to 501 s each on 16 vCPUs (AMD EPYC 9755, Intel Xeon).", "r²SCAN relaxation and single point of a guest at one site, in the DFT code, 5 runs (120 atoms): 1,869 to 3,381 s each on 32 vCPUs (AMD EPYC, AMD EPYC 9755, Intel Xeon).", "PBEsol search for the perfect crystal's volume, in the DFT code (2 atoms): 6 s on 8 vCPUs (AMD EPYC).", "PBEsol single points on r²SCAN's structures, in the DFT code, 3 runs (120 atoms): 26 to 27 s each on one H100.", "RPBE search for the perfect crystal's volume, in the DFT code (2 atoms): 9 s on 8 vCPUs (AMD EPYC).", "RPBE single points on r²SCAN's structures, in the DFT code, 3 runs (120 atoms): 28 to 30 s each on one H100."]}